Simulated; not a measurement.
{"series": "Reactions of TaF5 in the gas: abstraction at Ta–F", "what_changes": "the other molecule", "about": "These values are gathered from the members' own records, and the series may have further members that aren't given here. A pair of members is compared in the methods that have both. The methods disagree on it if two put it in opposite orders, each by more than any stated margin, and it's otherwise too close to tell if one is within that margin. Signs are counted likewise. A percentage is null where the mean size is within the margin. Agreement between methods doesn't show that they're right.", "quantities": [{"quantity": "the reaction's enthalpy at 298 K, in kJ/mol", "methods_and_checks": ["Single points in def2-TZVPD in PySCF, on ωB97X-D3(BJ) structures (or in a few cases ωB97X-V's) that the learned potential OrbMol-v2 proposed, with harmonic thermal terms. Each is one reaction of free molecules in the gas, which was listed by rule, and the pair may react faster in another way. Against measurements on small molecules, ωB97M-V missed three of our five marks. Its reaction enthalpies are off by 7 kJ/mol on average (8%) in 27 cases with no transition metal, which passed, and by 20 (24%) in 14 with one, which missed. Its 16 rates of abstraction are off threefold on average, which passed. Its 12 other rates are off twentyfold, and their changes between like cases by 106%, which missed. The worst are its only two of transition metals: Ti(NMe2)4 with NH3 is ten million times too slow, for no known reason, and Fe(CO)4 with H2, which changes spin, 20,000 times too fast. Its 20 activation energies are off by 7 kJ/mol (42%), which missed. In that order CCSD(T), which lacks that Ti case, is off by 6%, 16%, elevenfold, eightfold and 21%. Four more cases have no calculated rate. Nearly all the rates are of silanes and germanes, and none is of Mo, W, Ru, Rh or Ir, nor of an exchange between centres, a silylation, an addition to an oxo or a transfer of O."], "members": [{"member": "TaF5 + CH3 → TaF4 + CH3F", "note": "Its own record has doubts.", "ωB97M-V": 108.8, "PW6B95-D3(BJ)": 105.9, "PBE0-D3(BJ)": 109.5, "r²SCAN-D4": 140.1}, {"member": "TaF5 + GeH3 → TaF4 + GeH3F", "note": "Its own record has doubts.", "ωB97M-V": 45.2, "PW6B95-D3(BJ)": 44.0, "PBE0-D3(BJ)": 48.3, "r²SCAN-D4": 64.0}, {"member": "TaF5 + H → TaF4 + HF", "note": "Its own record has doubts.", "ωB97M-V": 11.7, "PW6B95-D3(BJ)": 12.6, "PBE0-D3(BJ)": 13.7, "r²SCAN-D4": 30.0}, {"member": "TaF5 + SiCl3 → TaF4 + SiCl3F", "note": "Its own record has doubts.", "ωB97M-V": -74.7, "PW6B95-D3(BJ)": -60.0, "PBE0-D3(BJ)": -55.0, "r²SCAN-D4": -43.2}, {"member": "TaF5 + SiH3 → TaF4 + SiH3F", "note": "Its own record has doubts.", "ωB97M-V": -56.9, "PW6B95-D3(BJ)": -50.1, "PBE0-D3(BJ)": -41.0, "r²SCAN-D4": -26.1}], "agreement": {"margin": 4.0, "all methods": {"on_each_member's_sign": {"agree": 5, "disagree": 0}, "on_each_pair's_order": {"agree": 10, "disagree": 0}}, "PW6B95-D3(BJ) against ωB97M-V": {"on_each_member's_sign": {"agree": 5, "disagree": 0}, "on_each_pair's_order": {"agree": 10, "disagree": 0}, "mean_difference": 3.66, "mean_absolute_difference_as_percent_of_the_mean_size": 8.9, "mean_absolute_difference_in_changes_between_members_as_percent_of_their_mean_size": 9.2}, "PBE0-D3(BJ) against ωB97M-V": {"on_each_member's_sign": {"agree": 5, "disagree": 0}, "on_each_pair's_order": {"agree": 10, "disagree": 0}, "mean_difference": 8.28, "mean_absolute_difference_as_percent_of_the_mean_size": 13.9, "mean_absolute_difference_in_changes_between_members_as_percent_of_their_mean_size": 11.1}, "r²SCAN-D4 against ωB97M-V": {"on_each_member's_sign": {"agree": 5, "disagree": 0}, "on_each_pair's_order": {"agree": 10, "disagree": 0}, "mean_difference": 26.1, "mean_absolute_difference_as_percent_of_the_mean_size": 44.0, "mean_absolute_difference_in_changes_between_members_as_percent_of_their_mean_size": 8.3}}}, {"quantity": "the enthalpy of the fastest path's highest saddle over the free reactants at 298 K, in kJ/mol", "methods_and_checks": ["Single points in def2-TZVPD in PySCF, on ωB97X-D3(BJ) structures (or in a few cases ωB97X-V's) that the learned potential OrbMol-v2 proposed, with harmonic thermal terms. Each is one reaction of free molecules in the gas, which was listed by rule, and the pair may react faster in another way. Against measurements on small molecules, ωB97M-V missed three of our five marks. Its reaction enthalpies are off by 7 kJ/mol on average (8%) in 27 cases with no transition metal, which passed, and by 20 (24%) in 14 with one, which missed. Its 16 rates of abstraction are off threefold on average, which passed. Its 12 other rates are off twentyfold, and their changes between like cases by 106%, which missed. The worst are its only two of transition metals: Ti(NMe2)4 with NH3 is ten million times too slow, for no known reason, and Fe(CO)4 with H2, which changes spin, 20,000 times too fast. Its 20 activation energies are off by 7 kJ/mol (42%), which missed. In that order CCSD(T), which lacks that Ti case, is off by 6%, 16%, elevenfold, eightfold and 21%. Four more cases have no calculated rate. Nearly all the rates are of silanes and germanes, and none is of Mo, W, Ru, Rh or Ir, nor of an exchange between centres, a silylation, an addition to an oxo or a transfer of O."], "members": [{"member": "TaF5 + CH3 → TaF4 + CH3F", "note": "Its own record has doubts.", "ωB97M-V": 149.4, "PW6B95-D3(BJ)": 127.7, "PBE0-D3(BJ)": 133.5, "r²SCAN-D4": 127.8}, {"member": "TaF5 + GeH3 → TaF4 + GeH3F", "note": "Its own record has doubts.", "ωB97M-V": 36.1, "PW6B95-D3(BJ)": 27.8, "PBE0-D3(BJ)": 34.5, "r²SCAN-D4": 35.9}, {"member": "TaF5 + H → TaF4 + HF", "note": "Its own record has doubts.", "ωB97M-V": 71.2, "PW6B95-D3(BJ)": 65.3, "PBE0-D3(BJ)": 61.5, "r²SCAN-D4": 50.7}, {"member": "TaF5 + SiCl3 → TaF4 + SiCl3F", "note": "Its own record has doubts.", "ωB97M-V": 11.8, "PW6B95-D3(BJ)": 7.4, "PBE0-D3(BJ)": 11.2, "r²SCAN-D4": 7.4}, {"member": "TaF5 + SiH3 → TaF4 + SiH3F", "note": "Its own record has doubts.", "ωB97M-V": 5.8, "PW6B95-D3(BJ)": -1.5, "PBE0-D3(BJ)": 3.3, "r²SCAN-D4": 2.8}], "agreement": {"margin": 4.0, "all methods": {"on_each_member's_sign": {"agree": 4, "disagree": 0, "too_close_to_tell": 1}, "on_each_pair's_order": {"agree": 10, "disagree": 0}}, "PW6B95-D3(BJ) against ωB97M-V": {"on_each_member's_sign": {"agree": 4, "disagree": 0, "too_close_to_tell": 1}, "on_each_pair's_order": {"agree": 10, "disagree": 0}, "mean_difference": -9.52, "mean_absolute_difference_as_percent_of_the_mean_size": 17.4, "mean_absolute_difference_in_changes_between_members_as_percent_of_their_mean_size": 10.7}, "PBE0-D3(BJ) against ωB97M-V": {"on_each_member's_sign": {"agree": 4, "disagree": 0, "too_close_to_tell": 1}, "on_each_pair's_order": {"agree": 10, "disagree": 0}, "mean_difference": -6.06, "mean_absolute_difference_as_percent_of_the_mean_size": 11.0, "mean_absolute_difference_in_changes_between_members_as_percent_of_their_mean_size": 11.2}, "r²SCAN-D4 against ωB97M-V": {"on_each_member's_sign": {"agree": 4, "disagree": 0, "too_close_to_tell": 1}, "on_each_pair's_order": {"agree": 10, "disagree": 0}, "mean_difference": -9.94, "mean_absolute_difference_as_percent_of_the_mean_size": 18.1, "mean_absolute_difference_in_changes_between_members_as_percent_of_their_mean_size": 17.4}}}]}